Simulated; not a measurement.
{"material": "P4₂/mnm TiO₂(110) on P6₃mc CdS(11-20)", "family": "junctions of semiconductors and insulators", "design": {"substrate": "CdS", "film": "TiO2", "fit": 1}, "method": "One abrupt interface between two stoichiometric slabs in vacuum, at 0 K, with the film strained to the substrate. Indices are on the axes of each space group's standard setting. Each crystal was relaxed beforehand in r²SCAN+rVV10 in VASP. The learned potential PET-MAD ranked its faces and endings, and with D3 chose the arrangement, and but for magnetic metals and some other magnets set the film's thinning and inner displacements and each slab's far face, which DFT holds as they are. r²SCAN+rVV10 in our DFT code (PAW, 480 eV, dipole correction) relaxed up to 6 Å on each side of the interface, and the same atoms of each slab alone, for up to three pairs of endings. The values are those of the pair with the highest work of separation less the cost of its two cuts, which is the potential's less what the bare slabs gain in DFT. Band edges are those of the unstrained bulk crystals in HSE06, plus any spin–orbit shift from r²SCAN in VASP, lined up by the atoms' potentials in each slab's middle, and followed to the interface along any field there.", "check_against_measurements": {"summary": "The valence offsets were compared with published measurements on 103 pairs, whatever face was measured, and the conduction offsets on 40, many of them derived from measured gaps. They were 0.91 and 0.93 eV off (root mean square). Half of the valence offsets were within 0.38 eV, but 19 missed by over 1 eV, and the worst by 3.9 eV. Sorted afterwards, those with a face that is said to be made neutral by a partly filled plane, or with a warning of a field, did no better than predicting no change, and those with a gap of over 6 eV were about 1.2 eV off. The work and the dipole are unchecked. About a fifth of the library was added after this comparison: most of its magnets, ordered alloys and semimetals, every crystal of over 24 atoms, and those with Pr, Nd or a noble gas.", "properties": {"valence offset": {"bar": "missed, with a mean error in a change of 0.92 eV, against a bar of 0.35 and 1.76 for predicting no change", "least_change_taken_as_resolved": "0.95 eV"}, "conduction offset": {"bar": "missed, with a mean error in a change of 0.70 eV, against a bar of 0.35 and 1.42 for predicting no change", "least_change_taken_as_resolved": "0.95 eV"}}}, "warnings": ["Nothing tests how far the two crystals would react in time, or whether this interface could be grown. Other faces, endings or oxygen contents can give very different values."], "substrate": {"formula": "CdS", "space_group": "P6_3mc", "lattice_lengths_A": [4.149, 4.149, 6.761], "face": "(11-20)", "cells_in_the_ending": 1, "outer_planes_before_relaxing": "Cd₂S₂, Cd₂S₂ at 2.1 Å", "on_the_relaxed_bare_face": "each element's outermost atom lies at a depth of 0.0 Å for S and 0.6 Å for Cd", "hse06_gap_eV": 2.19, "r2scan_rvv10_gap_without_spin_orbit_coupling_eV": 1.59, "spin_orbit_coupling_included": true, "bare_ionisation_energy_eV": 6.67, "bare_electron_affinity_eV": 4.48}, "film": {"formula": "TiO2", "space_group": "P4_2/mnm", "lattice_lengths_A": [4.587, 4.587, 2.957], "face": "(110)", "cells_in_the_ending": 1, "outer_planes_before_relaxing": "O, Ti₂O₂ at 1.3 Å, O at 2.5 Å", "on_the_relaxed_bare_face": "each element's outermost atom lies at a depth of 0.0 Å for O and 1.1 Å for Ti", "note": "The lattice lengths are the unstrained crystal's, and the bare levels the strained film's.", "hse06_gap_eV": 3.37, "r2scan_rvv10_gap_without_spin_orbit_coupling_eV": 2.21, "spin_orbit_coupling_included": false, "bare_ionisation_energy_eV": 8.09, "bare_electron_affinity_eV": 4.72}, "fit": "5 cells of TiO₂(110) on 2 of CdS(11-20), with [1-10] along [0001], in 97.2 Å² and 252 atoms; the film is strained by +4.2% and −2.8% in the plane and +0.8% along its normal", "values": {"valence_offset_eV": -1.94, "conduction_offset_eV": -0.76, "work_of_separation_J_per_m2": 0.28, "shortest_distance_across_A": 2.43, "interface_dipole_eV": -0.53, "alignment": "staggered (type II), with the lower conduction edge in TiO₂ and the higher valence edge in CdS"}, "standard_errors": {}, "definitions": {"valence_offset_eV": "The film's valence edge less the substrate's.", "conduction_offset_eV": "The film's conduction edge less the substrate's.", "work_of_separation_J_per_m2": "The energy to part the interface into two relaxed slabs, with the film still strained.", "shortest_distance_across_A": "The shortest distance between an atom of the substrate and one of the film.", "interface_dipole_eV": "How far joining raises the film's levels against the substrate's, from where a common vacuum level puts them."}, "search": ["the learned potential PET-MAD, with D3's dispersion, relaxed 32 placings, and has a work of separation of 0.34 J/m² for this one", "CdS ends, before relaxing and in one cell of its face, in Cd₂S₂, Cd₂S₂ at 2.1 Å", "TiO₂ ends, before relaxing and in one cell of its face, in O, Ti₂O₂ at 1.3 Å, O at 2.5 Å"], "other_endings": [], "bonding": "shortest distance across 2.43 Å (O–Cd, the film's atom first); contacts within 1.17 times their covalent radii and 0.7 Å of both atoms' shortest: O–Cd 2.1 per nm² at 2.43–2.45 Å", "structure": {"cell_A": [[6.761, 0.0, 0.0], [0.0, 14.373, 0.0], [0.0, 0.0, 51.2]], "symbols": "Cd Cd S S Cd Cd S S Cd Cd S S Cd Cd S S Cd Cd S S Cd Cd S S Cd Cd S S Cd Cd S S Cd Cd S S Cd Cd S S Cd Cd S S Cd Cd S S Cd Cd S S Cd Cd S S Cd Cd S S Cd Cd S S Cd Cd S S Cd Cd S S O Ti Ti O O O O Ti Ti O O O O Ti Ti O O O O Ti Ti O O O O Ti Ti O O O O Ti Ti O O O O Ti Ti O O O O Ti Ti O O O O Ti Ti O O O O Ti Ti O O O O Ti Ti O O O O Ti Ti O O O O Ti Ti O O O O Ti Ti O O O O Ti Ti O O O O Ti Ti O O O O Ti Ti O O O O Ti Ti O O O O Ti Ti O O O O Ti Ti O O O O Ti Ti O O O O Ti Ti O O O O Ti Ti O O O O Ti Ti O O O O Ti Ti O O O O Ti Ti O O O O Ti Ti O O O O Ti Ti O O O O Ti Ti O O O O Ti Ti O O O", "substrate_atoms": 72, "positions_from_the_learned_potential_A": [[6.43, 4.38, 7.35], [3.05, 2.8, 7.35], [4.12, 4.92, 6.74], [0.74, 2.27, 6.73], [6.75, 1.17, 8.85], [3.37, 6.02, 8.86], [4.19, 1.24, 8.95], [0.81, 5.95, 8.95], [6.74, 4.77, 11.05], [3.36, 2.42, 11.05], [4.19, 4.81, 10.98], [0.81, 2.37, 10.98], [0.0, 1.2, 13.07], [3.38, 5.99, 13.07], [4.22, 1.2, 13.07], [0.84, 5.99, 13.07], [0.0, 4.79, 15.15], [3.38, 2.4, 15.15], [4.22, 4.79, 15.15], [0.84, 2.4, 15.15], [0.0, 1.2, 17.22], [3.38, 5.99, 17.22], [4.22, 1.2, 17.22], [0.84, 5.99, 17.22], [0.0, 4.71, 19.23], [3.38, 2.38, 19.34], [4.22, 4.77, 19.25], [0.82, 2.32, 19.35], [6.72, 1.07, 21.47], [3.47, 5.96, 21.41], [4.17, 1.22, 21.43], [0.92, 5.92, 21.27], [6.64, 4.26, 22.78], [3.15, 2.55, 23.41], [4.35, 4.74, 23.36], [0.69, 2.12, 23.62], [6.43, 11.57, 7.35], [3.05, 9.99, 7.35], [4.12, 12.1, 6.74], [0.74, 9.46, 6.73], [6.75, 8.35, 8.85], [3.37, 13.21, 8.86], [4.19, 8.43, 8.95], [0.81, 13.13, 8.95], [6.74, 11.95, 11.05], [3.36, 9.6, 11.05], [4.19, 12.0, 10.98], [0.81, 9.56, 10.98], [0.0, 8.38, 13.07], [3.38, 13.18, 13.07], [4.22, 8.38, 13.07], [0.84, 13.18, 13.07], [0.0, 11.98, 15.15], [3.38, 9.58, 15.15], [4.22, 11.98, 15.15], [0.84, 9.58, 15.15], [0.0, 8.38, 17.22], [3.38, 13.18, 17.22], [4.22, 8.38, 17.22], [0.84, 13.18, 17.22], [0.01, 11.88, 19.22], [3.39, 9.53, 19.35], [4.23, 11.92, 19.23], [0.83, 9.49, 19.34], [6.73, 8.27, 21.47], [3.49, 13.16, 21.34], [4.18, 8.4, 21.47], [0.93, 13.11, 21.24], [6.66, 11.47, 22.79], [3.16, 9.89, 23.32], [4.38, 12.05, 23.35], [0.75, 9.34, 23.59], [6.33, 1.67, 44.47], [2.94, 1.67, 43.03], [6.31, 3.1, 43.37], [1.69, 3.1, 43.33], [4.2, 3.11, 43.35], [6.32, 1.67, 41.92], [2.97, 1.67, 41.2], [6.47, 1.68, 40.04], [3.18, 3.11, 39.86], [5.01, 3.11, 39.93], [0.91, 3.11, 39.95], [2.96, 1.67, 38.67], [6.34, 1.67, 37.95], [2.96, 1.67, 36.67], [6.34, 3.11, 36.67], [1.65, 3.11, 36.67], [4.27, 3.11, 36.67], [6.34, 1.67, 35.4], [2.96, 1.67, 34.68], [6.34, 1.67, 33.4], [2.96, 3.11, 33.4], [5.03, 3.11, 33.4], [0.89, 3.11, 33.4], [2.96, 1.67, 32.13], [6.34, 1.67, 31.41], [2.83, 1.68, 30.08], [6.12, 3.1, 30.21], [1.63, 3.11, 30.13], [4.29, 3.1, 30.16], [6.32, 1.67, 28.85], [2.98, 1.66, 28.18], [6.46, 1.68, 27.01], [3.09, 3.13, 26.83], [5.11, 3.12, 26.72], [0.88, 3.12, 26.84], [3.08, 1.7, 25.61], [6.33, 4.54, 44.47], [2.94, 4.55, 43.03], [6.31, 5.98, 43.37], [1.69, 5.98, 43.33], [4.2, 5.98, 43.35], [6.32, 4.55, 41.92], [2.97, 4.55, 41.2], [6.47, 4.55, 40.04], [3.18, 5.99, 39.86], [5.01, 5.98, 39.93], [0.91, 5.98, 39.95], [2.96, 4.55, 38.67], [6.34, 4.55, 37.95], [2.96, 4.55, 36.67], [6.34, 5.98, 36.67], [1.65, 5.98, 36.67], [4.27, 5.99, 36.67], [6.34, 4.55, 35.4], [2.96, 4.55, 34.68], [6.34, 4.55, 33.4], [2.96, 5.98, 33.4], [5.03, 5.98, 33.4], [0.89, 5.99, 33.4], [2.96, 4.55, 32.13], [6.34, 4.55, 31.41], [2.83, 4.56, 30.09], [6.1, 5.99, 30.24], [1.63, 5.98, 30.13], [4.28, 5.98, 30.18], [6.3, 4.56, 28.88], [3.04, 4.56, 28.2], [6.34, 4.55, 27.06], [2.91, 5.99, 26.73], [5.1, 5.98, 26.73], [0.86, 5.99, 26.76], [2.86, 4.51, 25.68], [6.33, 7.42, 44.47], [2.94, 7.42, 43.03], [6.31, 8.85, 43.37], [1.69, 8.85, 43.33], [4.2, 8.85, 43.35], [6.32, 7.42, 41.92], [2.97, 7.42, 41.2], [6.47, 7.43, 40.04], [3.18, 8.86, 39.86], [5.01, 8.86, 39.93], [0.91, 8.86, 39.95], [2.96, 7.42, 38.67], [6.34, 7.42, 37.95], [2.96, 7.42, 36.67], [6.34, 8.86, 36.67], [1.65, 8.85, 36.67], [4.27, 8.86, 36.67], [6.34, 7.42, 35.4], [2.96, 7.42, 34.68], [6.34, 7.42, 33.4], [2.96, 8.86, 33.4], [5.03, 8.85, 33.4], [0.89, 8.86, 33.4], [2.96, 7.42, 32.13], [6.34, 7.42, 31.41], [2.82, 7.43, 30.08], [6.11, 8.87, 30.21], [1.63, 8.86, 30.13], [4.29, 8.86, 30.16], [6.3, 7.41, 28.88], [3.0, 7.41, 28.18], [6.33, 7.42, 27.06], [3.04, 8.84, 26.79], [5.11, 8.86, 26.72], [0.89, 8.84, 26.84], [2.98, 7.44, 25.63], [6.33, 10.29, 44.47], [2.94, 10.3, 43.03], [6.31, 11.73, 43.37], [1.69, 11.73, 43.33], [4.2, 11.73, 43.35], [6.32, 10.3, 41.92], [2.97, 10.3, 41.2], [6.47, 10.3, 40.04], [3.18, 11.74, 39.86], [5.01, 11.73, 39.93], [0.91, 11.73, 39.95], [2.96, 10.3, 38.67], [6.34, 10.3, 37.95], [2.96, 10.3, 36.67], [6.34, 11.73, 36.67], [1.65, 11.73, 36.67], [4.27, 11.74, 36.67], [6.34, 10.3, 35.4], [2.96, 10.3, 34.68], [6.34, 10.3, 33.4], [2.96, 11.73, 33.4], [5.03, 11.73, 33.4], [0.89, 11.74, 33.4], [2.96, 10.3, 32.13], [6.34, 10.3, 31.41], [2.83, 10.3, 30.07], [6.12, 11.74, 30.22], [1.63, 11.74, 30.13], [4.29, 11.73, 30.16], [6.32, 10.3, 28.86], [2.99, 10.31, 28.18], [6.44, 10.29, 27.03], [2.98, 11.75, 26.75], [5.1, 11.73, 26.74], [0.87, 11.74, 26.74], [3.0, 10.28, 25.64], [6.33, 13.17, 44.47], [2.94, 13.17, 43.03], [6.31, 0.23, 43.37], [1.69, 0.23, 43.33], [4.2, 0.23, 43.35], [6.32, 13.17, 41.92], [2.97, 13.17, 41.2], [6.47, 13.17, 40.04], [3.18, 0.24, 39.86], [5.01, 0.23, 39.93], [0.91, 0.24, 39.95], [2.96, 13.17, 38.67], [6.34, 13.17, 37.95], [2.96, 13.17, 36.67], [6.34, 0.24, 36.67], [1.65, 0.23, 36.67], [4.27, 0.24, 36.67], [6.34, 13.17, 35.4], [2.96, 13.17, 34.68], [6.34, 13.17, 33.4], [2.96, 0.24, 33.4], [5.03, 0.23, 33.4], [0.89, 0.24, 33.4], [2.96, 13.17, 32.13], [6.34, 13.17, 31.41], [2.84, 13.18, 30.07], [6.12, 0.24, 30.21], [1.63, 0.23, 30.13], [4.29, 0.24, 30.16], [6.31, 13.17, 28.87], [3.02, 13.17, 28.17], [6.29, 13.17, 27.05], [2.99, 0.24, 26.72], [5.11, 0.23, 26.71], [0.88, 0.23, 26.76], [2.92, 13.17, 25.64]], "relaxed_positions_A": [[6.43, 4.38, 7.35], [3.05, 2.8, 7.35], [4.12, 4.92, 6.74], [0.74, 2.27, 6.73], [6.75, 1.17, 8.85], [3.37, 6.02, 8.86], [4.19, 1.24, 8.95], [0.81, 5.95, 8.95], [6.74, 4.77, 11.05], [3.36, 2.42, 11.05], [4.19, 4.81, 10.98], [0.81, 2.37, 10.98], [0.0, 1.2, 13.07], [3.38, 5.99, 13.07], [4.22, 1.2, 13.07], [0.84, 5.99, 13.07], [0.0, 4.79, 15.15], [3.38, 2.4, 15.15], [4.22, 4.79, 15.15], [0.84, 2.4, 15.15], [0.0, 1.2, 17.22], [3.38, 5.99, 17.22], [4.22, 1.2, 17.22], [0.84, 5.99, 17.22], [-0.0, 4.72, 19.22], [3.37, 2.38, 19.31], [4.23, 4.77, 19.25], [0.81, 2.32, 19.36], [6.7, 1.08, 21.46], [3.45, 5.95, 21.38], [4.16, 1.21, 21.42], [0.9, 5.92, 21.29], [6.62, 4.24, 22.77], [3.1, 2.54, 23.35], [4.31, 4.73, 23.35], [0.65, 2.1, 23.66], [6.43, 11.57, 7.35], [3.05, 9.99, 7.35], [4.12, 12.1, 6.74], [0.74, 9.46, 6.73], [6.75, 8.35, 8.85], [3.37, 13.21, 8.86], [4.19, 8.43, 8.95], [0.81, 13.13, 8.95], [6.74, 11.95, 11.05], [3.36, 9.6, 11.05], [4.19, 12.0, 10.98], [0.81, 9.56, 10.98], [0.0, 8.38, 13.07], [3.38, 13.18, 13.07], [4.22, 8.38, 13.07], [0.84, 13.18, 13.07], [0.0, 11.98, 15.15], [3.38, 9.58, 15.15], [4.22, 11.98, 15.15], [0.84, 9.58, 15.15], [0.0, 8.38, 17.22], [3.38, 13.18, 17.22], [4.22, 8.38, 17.22], [0.84, 13.18, 17.22], [0.0, 11.89, 19.21], [3.38, 9.52, 19.33], [4.23, 11.92, 19.23], [0.82, 9.5, 19.36], [6.71, 8.27, 21.45], [3.46, 13.17, 21.31], [4.16, 8.38, 21.45], [0.91, 13.12, 21.25], [6.61, 11.48, 22.76], [3.11, 9.89, 23.24], [4.33, 12.04, 23.34], [0.7, 9.35, 23.61], [6.33, 1.67, 44.49], [2.94, 1.67, 43.05], [6.31, 3.11, 43.39], [1.69, 3.11, 43.35], [4.2, 3.11, 43.37], [6.32, 1.67, 41.94], [2.97, 1.67, 41.23], [6.47, 1.68, 40.07], [3.18, 3.11, 39.88], [5.01, 3.11, 39.95], [0.91, 3.11, 39.97], [2.96, 1.67, 38.69], [6.34, 1.67, 37.97], [2.96, 1.68, 36.7], [6.34, 3.11, 36.7], [1.65, 3.11, 36.7], [4.27, 3.12, 36.69], [6.34, 1.67, 35.42], [2.96, 1.67, 34.7], [6.34, 1.68, 33.43], [2.96, 3.11, 33.43], [5.03, 3.11, 33.43], [0.89, 3.12, 33.43], [2.96, 1.67, 32.15], [6.34, 1.67, 31.43], [2.83, 1.67, 30.08], [6.13, 3.1, 30.22], [1.64, 3.11, 30.16], [4.3, 3.1, 30.18], [6.33, 1.67, 28.87], [2.96, 1.66, 28.2], [6.46, 1.68, 27.0], [3.11, 3.12, 26.84], [5.1, 3.13, 26.75], [0.86, 3.13, 26.85], [3.07, 1.71, 25.63], [6.33, 4.54, 44.49], [2.94, 4.55, 43.05], [6.31, 5.98, 43.39], [1.69, 5.98, 43.35], [4.2, 5.98, 43.37], [6.32, 4.55, 41.94], [2.97, 4.55, 41.23], [6.47, 4.55, 40.07], [3.18, 5.99, 39.88], [5.01, 5.98, 39.95], [0.91, 5.99, 39.97], [2.96, 4.55, 38.69], [6.34, 4.55, 37.97], [2.96, 4.55, 36.7], [6.34, 5.99, 36.7], [1.65, 5.98, 36.7], [4.27, 5.99, 36.69], [6.34, 4.55, 35.42], [2.96, 4.55, 34.7], [6.34, 4.55, 33.43], [2.96, 5.99, 33.43], [5.03, 5.98, 33.43], [0.89, 5.99, 33.43], [2.96, 4.55, 32.15], [6.34, 4.55, 31.43], [2.84, 4.55, 30.1], [6.12, 5.99, 30.25], [1.64, 5.99, 30.16], [4.29, 5.99, 30.2], [6.32, 4.56, 28.89], [3.02, 4.56, 28.22], [6.35, 4.56, 27.07], [2.93, 5.99, 26.75], [5.08, 5.99, 26.76], [0.84, 6.0, 26.77], [2.84, 4.52, 25.72], [6.33, 7.42, 44.49], [2.94, 7.42, 43.05], [6.31, 8.86, 43.39], [1.69, 8.86, 43.35], [4.2, 8.86, 43.37], [6.32, 7.42, 41.94], [2.97, 7.42, 41.23], [6.47, 7.43, 40.07], [3.18, 8.86, 39.88], [5.01, 8.86, 39.95], [0.91, 8.86, 39.97], [2.96, 7.42, 38.69], [6.34, 7.42, 37.97], [2.96, 7.42, 36.7], [6.34, 8.86, 36.7], [1.65, 8.86, 36.7], [4.27, 8.87, 36.69], [6.34, 7.42, 35.42], [2.96, 7.42, 34.7], [6.34, 7.42, 33.43], [2.96, 8.86, 33.43], [5.03, 8.86, 33.43], [0.89, 8.87, 33.43], [2.96, 7.42, 32.15], [6.34, 7.42, 31.43], [2.83, 7.43, 30.09], [6.13, 8.87, 30.22], [1.64, 8.86, 30.16], [4.3, 8.86, 30.18], [6.31, 7.42, 28.89], [2.98, 7.42, 28.2], [6.33, 7.42, 27.06], [3.05, 8.84, 26.79], [5.1, 8.86, 26.75], [0.87, 8.84, 26.85], [2.97, 7.43, 25.65], [6.33, 10.29, 44.49], [2.94, 10.3, 43.05], [6.31, 11.73, 43.39], [1.69, 11.73, 43.35], [4.2, 11.73, 43.37], [6.32, 10.3, 41.94], [2.97, 10.3, 41.23], [6.47, 10.3, 40.07], [3.18, 11.74, 39.88], [5.01, 11.73, 39.95], [0.91, 11.74, 39.97], [2.96, 10.3, 38.69], [6.34, 10.3, 37.97], [2.96, 10.3, 36.7], [6.34, 11.74, 36.7], [1.65, 11.73, 36.7], [4.27, 11.74, 36.69], [6.34, 10.3, 35.42], [2.96, 10.3, 34.7], [6.34, 10.3, 33.43], [2.96, 11.74, 33.43], [5.03, 11.73, 33.43], [0.89, 11.74, 33.43], [2.96, 10.3, 32.15], [6.34, 10.3, 31.43], [2.84, 10.3, 30.08], [6.13, 11.74, 30.23], [1.64, 11.74, 30.15], [4.3, 11.73, 30.18], [6.34, 10.3, 28.88], [2.98, 10.31, 28.2], [6.44, 10.29, 27.03], [3.06, 11.75, 26.76], [5.09, 11.74, 26.76], [0.85, 11.74, 26.75], [2.99, 10.28, 25.66], [6.33, 13.17, 44.49], [2.94, 13.17, 43.05], [6.31, 0.23, 43.39], [1.69, 0.23, 43.35], [4.2, 0.23, 43.37], [6.32, 13.17, 41.94], [2.97, 13.17, 41.23], [6.47, 13.18, 40.07], [3.18, 0.24, 39.88], [5.01, 0.24, 39.95], [0.91, 0.24, 39.97], [2.96, 13.17, 38.69], [6.34, 13.17, 37.97], [2.96, 13.17, 36.7], [6.34, 0.24, 36.7], [1.65, 0.23, 36.7], [4.27, 0.24, 36.69], [6.34, 13.17, 35.42], [2.96, 13.17, 34.7], [6.34, 13.17, 33.43], [2.96, 0.24, 33.43], [5.03, 0.23, 33.43], [0.89, 0.24, 33.43], [2.96, 13.17, 32.15], [6.34, 13.17, 31.43], [2.85, 13.17, 30.07], [6.13, 0.24, 30.22], [1.64, 0.23, 30.16], [4.3, 0.24, 30.18], [6.33, 13.17, 28.88], [3.01, 13.17, 28.19], [6.34, 13.17, 27.05], [3.06, 0.24, 26.74], [5.1, 0.23, 26.73], [0.87, 0.23, 26.78], [2.9, 13.18, 25.67]], "largest_force_eV_per_A": 0.064}, "run_times": ["structure search with the learned potential PET-MAD and D3 (252 atoms): 489 s on 16 vCPUs (Intel Xeon).", "r²SCAN+rVV10 potentials and edges of a bulk crystal in our DFT code, 2 runs (4 to 6 atoms): 4 to 5 s each on 16 vCPUs (AMD EPYC, Intel Xeon).", "HSE06 band edges of a bulk crystal in our DFT code, 2 runs (4 to 6 atoms): 6 to 23 s each on 16 vCPUs (AMD EPYC, Intel Xeon).", "r²SCAN+rVV10 relaxation of a slab in our DFT code, 3 runs (72 to 252 atoms): 45 to 1,545 s each on 16 vCPUs (AMD EPYC).", "r²SCAN+rVV10 single point of a slab in our DFT code, 3 runs (72 to 252 atoms): 55 to 366 s each on 16 vCPUs (AMD EPYC)."]}